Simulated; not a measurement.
{"material": "P4₁2₁2 TeO₂(101) on P6₃/mmc BN(0001)", "family": "junctions of semiconductors and insulators", "design": {"substrate": "BN", "film": "TeO2", "fit": 1}, "method": "One abrupt interface between two stoichiometric slabs in vacuum, at 0 K, with the film strained to the substrate. Indices are on the axes of each space group's standard setting. Each crystal was relaxed beforehand in r²SCAN+rVV10 in VASP. The learned potential PET-MAD ranked its faces and endings, and with D3 chose the arrangement, and but for magnetic metals and some other magnets set the film's thinning and inner displacements and each slab's far face, which DFT holds as they are. r²SCAN+rVV10 in our DFT code (PAW, 480 eV, dipole correction) relaxed up to 6 Å on each side of the interface, and the same atoms of each slab alone, for up to three pairs of endings. The values are those of the pair with the highest work of separation less the cost of its two cuts, which is the potential's less what the bare slabs gain in DFT. Band edges are those of the unstrained bulk crystals in HSE06, plus any spin–orbit shift from r²SCAN in VASP, lined up by the atoms' potentials in each slab's middle, and followed to the interface along any field there.", "check_against_measurements": {"summary": "The valence offsets were compared with published measurements on 103 pairs, whatever face was measured, and the conduction offsets on 40, many of them derived from measured gaps. They were 0.91 and 0.93 eV off (root mean square). Half of the valence offsets were within 0.38 eV, but 19 missed by over 1 eV, and the worst by 3.9 eV. Sorted afterwards, those with a face that is said to be made neutral by a partly filled plane, or with a warning of a field, did no better than predicting no change, and those with a gap of over 6 eV were about 1.2 eV off. The work and the dipole are unchecked. About a fifth of the library was added after this comparison: most of its magnets, ordered alloys and semimetals, every crystal of over 24 atoms, and those with Pr, Nd or a noble gas.", "properties": {"valence offset": {"bar": "missed, with a mean error in a change of 0.92 eV, against a bar of 0.35 and 1.76 for predicting no change", "least_change_taken_as_resolved": "0.95 eV"}, "conduction offset": {"bar": "missed, with a mean error in a change of 0.70 eV, against a bar of 0.35 and 1.42 for predicting no change", "least_change_taken_as_resolved": "0.95 eV"}}}, "warnings": ["Nothing tests how far the two crystals would react in time, or whether this interface could be grown. Other faces, endings or oxygen contents can give very different values."], "caution": "Some of these results are doubtful; see the notes after them.", "substrate": {"formula": "BN", "space_group": "P6_3/mmc", "lattice_lengths_A": [2.502, 2.502, 6.471], "face": "(0001)", "cells_in_the_ending": 1, "outer_planes_before_relaxing": "BN, BN at 3.2 Å", "on_the_relaxed_bare_face": "each element's outermost atom lies at a depth of 0.0 Å for B and 0.0 Å for N", "hse06_gap_eV": 5.52, "r2scan_rvv10_gap_without_spin_orbit_coupling_eV": 4.72, "spin_orbit_coupling_included": false, "bare_ionisation_energy_eV": 6.58, "bare_electron_affinity_eV": 1.07}, "film": {"formula": "TeO2", "space_group": "P4_12_12", "lattice_lengths_A": [4.776, 4.776, 7.6], "face": "(101)", "cells_in_the_ending": 1, "outer_planes_before_relaxing": "TeO₂, TeO at 0.9 Å, O at 1.2 Å, TeO at 1.7 Å", "on_the_relaxed_bare_face": "each element's outermost atom lies at a depth of 0.0 Å for O and 0.0 Å for Te", "note": "The lattice lengths are the unstrained crystal's, and the bare levels the strained film's.", "hse06_gap_eV": 4.13, "r2scan_rvv10_gap_without_spin_orbit_coupling_eV": 3.46, "spin_orbit_coupling_included": true, "bare_ionisation_energy_eV": 7.01, "bare_electron_affinity_eV": 2.89}, "fit": "1 cell of TeO₂(101) on 8 of BN(0001), with [010] along [11-20], in 43.4 Å² and 156 atoms; the film is strained by +4.8% and −3.4% in the plane and −1.3% along its normal", "values": {"valence_offset_eV": -0.18, "conduction_offset_eV": -1.58, "work_of_separation_J_per_m2": 0.3, "shortest_distance_across_A": 3.14, "interface_dipole_eV": 0.24, "alignment": "staggered (type II), with the lower conduction edge in TeO₂ and the higher valence edge in BN"}, "standard_errors": {}, "definitions": {"valence_offset_eV": "The film's valence edge less the substrate's.", "conduction_offset_eV": "The film's conduction edge less the substrate's.", "work_of_separation_J_per_m2": "The energy to part the interface into two relaxed slabs, with the film still strained.", "shortest_distance_across_A": "The shortest distance between an atom of the substrate and one of the film.", "interface_dipole_eV": "How far joining raises the film's levels against the substrate's, from where a common vacuum level puts them."}, "search": ["the learned potential PET-MAD, with D3's dispersion, relaxed 32 placings, and has a work of separation of 0.35 J/m² for this one", "BN ends, before relaxing and in one cell of its face, in BN, BN at 3.2 Å", "TeO₂ ends, before relaxing and in one cell of its face, in TeO₂, TeO at 0.9 Å, O at 1.2 Å, TeO at 1.7 Å", "TeO₂ is chiral, and the search may have laid it in either hand"], "other_endings": [], "bonding": "shortest distance across 3.14 Å (O–B, the film's atom first); contacts within 1.17 times their covalent radii and 0.7 Å of both atoms' shortest: none", "structure": {"cell_A": [[5.005, 0.0, 0.0], [0.0, 8.668, 0.0], [0.0, 0.0, 51.2]], "symbols": "B N B N B N B N B N B N B N B N B N B N B N B N B N B N B N B N B N B N B N B N B N B N B N B N B N B N B N B N B N B N B N B N B N B N B N B N B N B N B N B N B N B N B N B N B N B N B N B N Te O O O Te O O Te O O O Te Te O O O Te O O Te O O O Te Te O O O Te O O Te O O O Te Te O O O Te O O Te O O O Te Te O O O Te O O Te O O O Te", "substrate_atoms": 96, "positions_from_the_learned_potential_A": [[0.02, 1.44, 6.56], [1.27, 0.72, 6.56], [1.24, 0.71, 9.88], [4.99, 1.44, 9.88], [0.0, 1.44, 13.25], [1.25, 0.72, 13.25], [1.25, 0.72, 16.49], [0.0, 1.44, 16.49], [0.01, 1.44, 19.84], [1.26, 0.72, 19.84], [1.27, 0.72, 23.2], [0.02, 1.44, 23.24], [2.52, 1.44, 6.56], [3.77, 0.72, 6.56], [3.74, 0.71, 9.88], [2.49, 1.44, 9.88], [2.5, 1.44, 13.25], [3.75, 0.72, 13.25], [3.75, 0.72, 16.49], [2.5, 1.44, 16.49], [2.52, 1.44, 19.84], [3.77, 0.72, 19.84], [3.77, 0.72, 23.2], [2.52, 1.44, 23.23], [1.27, 3.61, 6.56], [2.52, 2.89, 6.56], [2.49, 2.88, 9.88], [1.24, 3.6, 9.88], [1.25, 3.61, 13.25], [2.5, 2.89, 13.25], [2.5, 2.89, 16.49], [1.25, 3.61, 16.49], [1.26, 3.61, 19.85], [2.52, 2.89, 19.85], [2.52, 2.89, 23.25], [1.27, 3.61, 23.25], [0.02, 5.78, 6.56], [1.27, 5.06, 6.56], [1.24, 5.05, 9.88], [4.99, 5.77, 9.88], [0.0, 5.78, 13.25], [1.25, 5.06, 13.25], [1.25, 5.06, 16.49], [0.0, 5.78, 16.49], [0.01, 5.78, 19.84], [1.26, 5.06, 19.84], [1.27, 5.05, 23.21], [0.02, 5.78, 23.14], [3.77, 3.61, 6.56], [0.02, 2.89, 6.56], [5.0, 2.88, 9.88], [3.74, 3.6, 9.88], [3.75, 3.61, 13.25], [5.0, 2.89, 13.25], [5.0, 2.89, 16.49], [3.75, 3.61, 16.49], [3.77, 3.61, 19.85], [0.01, 2.89, 19.85], [0.02, 2.89, 23.25], [3.77, 3.61, 23.22], [2.52, 5.78, 6.56], [3.77, 5.06, 6.56], [3.74, 5.05, 9.88], [2.49, 5.77, 9.88], [2.5, 5.78, 13.25], [3.75, 5.06, 13.25], [3.75, 5.06, 16.49], [2.5, 5.78, 16.49], [2.52, 5.78, 19.84], [3.77, 5.06, 19.84], [3.78, 5.05, 23.18], [2.52, 5.78, 23.19], [1.27, 7.95, 6.56], [2.52, 7.22, 6.56], [2.49, 7.21, 9.88], [1.24, 7.94, 9.88], [1.25, 7.95, 13.25], [2.5, 7.22, 13.25], [2.5, 7.22, 16.49], [1.25, 7.95, 16.49], [1.27, 7.94, 19.84], [2.52, 7.22, 19.84], [2.52, 7.22, 23.13], [1.27, 7.94, 23.14], [3.77, 7.95, 6.56], [0.02, 7.22, 6.56], [5.0, 7.21, 9.88], [3.74, 7.94, 9.88], [3.75, 7.95, 13.25], [5.0, 7.22, 13.25], [5.0, 7.22, 16.49], [3.75, 7.95, 16.49], [3.77, 7.95, 19.84], [0.01, 7.22, 19.84], [0.02, 7.22, 23.11], [3.77, 7.94, 23.1], [1.59, 7.93, 44.64], [2.28, 1.3, 44.51], [0.87, 6.1, 44.64], [0.43, 3.36, 44.16], [4.39, 4.91, 43.93], [0.19, 8.62, 43.58], [2.77, 7.36, 43.19], [1.72, 2.26, 42.99], [2.86, 3.76, 42.87], [3.48, 1.32, 42.04], [4.78, 5.47, 42.14], [3.98, 8.2, 41.89], [1.44, 5.33, 40.81], [2.26, 7.95, 40.68], [0.98, 3.52, 40.51], [0.23, 0.95, 39.98], [4.24, 2.57, 39.81], [0.33, 6.23, 39.54], [2.83, 4.89, 39.22], [1.73, 8.54, 38.95], [2.71, 1.48, 38.79], [3.45, 7.58, 38.19], [4.77, 3.13, 38.08], [3.94, 5.76, 37.96], [1.44, 2.9, 36.8], [2.27, 5.51, 36.68], [0.95, 1.07, 36.57], [0.22, 7.17, 35.99], [4.24, 0.12, 35.82], [0.33, 3.78, 35.55], [2.83, 2.44, 35.23], [1.73, 6.08, 34.96], [2.71, 7.69, 34.8], [3.45, 5.13, 34.2], [4.77, 0.68, 34.09], [3.94, 3.3, 33.97], [1.44, 0.45, 32.81], [2.27, 3.06, 32.69], [0.95, 7.29, 32.58], [0.22, 4.72, 32.0], [4.24, 6.33, 31.83], [0.33, 1.32, 31.56], [2.83, 8.65, 31.24], [1.72, 3.62, 30.95], [2.72, 5.24, 30.78], [3.48, 2.69, 30.25], [4.76, 6.91, 30.09], [3.95, 0.88, 29.97], [1.5, 6.66, 28.93], [2.29, 0.76, 28.62], [0.97, 4.88, 28.73], [0.36, 2.43, 27.87], [4.22, 3.92, 27.75], [0.32, 7.52, 27.61], [2.74, 6.26, 27.27], [1.89, 1.29, 26.83], [2.93, 2.84, 26.55], [3.41, 0.12, 26.16], [4.79, 4.89, 26.23], [4.12, 6.95, 26.19]], "relaxed_positions_A": [[0.02, 1.44, 6.56], [1.27, 0.72, 6.56], [1.24, 0.71, 9.88], [4.99, 1.44, 9.88], [0.0, 1.44, 13.25], [1.25, 0.72, 13.25], [1.25, 0.72, 16.49], [0.0, 1.44, 16.49], [0.02, 1.45, 19.82], [1.27, 0.72, 19.82], [1.28, 0.74, 23.13], [0.02, 1.45, 23.16], [2.52, 1.44, 6.56], [3.77, 0.72, 6.56], [3.74, 0.71, 9.88], [2.49, 1.44, 9.88], [2.5, 1.44, 13.25], [3.75, 0.72, 13.25], [3.75, 0.72, 16.49], [2.5, 1.44, 16.49], [2.52, 1.45, 19.82], [3.77, 0.73, 19.81], [3.78, 0.73, 23.13], [2.53, 1.45, 23.16], [1.27, 3.61, 6.56], [2.52, 2.89, 6.56], [2.49, 2.88, 9.88], [1.24, 3.6, 9.88], [1.25, 3.61, 13.25], [2.5, 2.89, 13.25], [2.5, 2.89, 16.49], [1.25, 3.61, 16.49], [1.27, 3.61, 19.82], [2.52, 2.89, 19.82], [2.53, 2.9, 23.17], [1.28, 3.62, 23.17], [0.02, 5.78, 6.56], [1.27, 5.06, 6.56], [1.24, 5.05, 9.88], [4.99, 5.77, 9.88], [0.0, 5.78, 13.25], [1.25, 5.06, 13.25], [1.25, 5.06, 16.49], [0.0, 5.78, 16.49], [0.02, 5.78, 19.81], [1.27, 5.06, 19.81], [1.28, 5.06, 23.14], [0.03, 5.79, 23.08], [3.77, 3.61, 6.56], [0.02, 2.89, 6.56], [5.0, 2.88, 9.88], [3.74, 3.6, 9.88], [3.75, 3.61, 13.25], [5.0, 2.89, 13.25], [5.0, 2.89, 16.49], [3.75, 3.61, 16.49], [3.77, 3.61, 19.82], [0.02, 2.89, 19.82], [0.02, 2.9, 23.17], [3.78, 3.62, 23.14], [2.52, 5.78, 6.56], [3.77, 5.06, 6.56], [3.74, 5.05, 9.88], [2.49, 5.77, 9.88], [2.5, 5.78, 13.25], [3.75, 5.06, 13.25], [3.75, 5.06, 16.49], [2.5, 5.78, 16.49], [2.52, 5.78, 19.81], [3.77, 5.06, 19.81], [3.78, 5.06, 23.12], [2.53, 5.79, 23.13], [1.27, 7.95, 6.56], [2.52, 7.22, 6.56], [2.49, 7.21, 9.88], [1.24, 7.94, 9.88], [1.25, 7.95, 13.25], [2.5, 7.22, 13.25], [2.5, 7.22, 16.49], [1.25, 7.95, 16.49], [1.27, 7.95, 19.81], [2.52, 7.23, 19.81], [2.53, 7.23, 23.08], [1.28, 7.96, 23.1], [3.77, 7.95, 6.56], [0.02, 7.22, 6.56], [5.0, 7.21, 9.88], [3.74, 7.94, 9.88], [3.75, 7.95, 13.25], [5.0, 7.22, 13.25], [5.0, 7.22, 16.49], [3.75, 7.95, 16.49], [3.77, 7.95, 19.81], [0.02, 7.23, 19.81], [0.03, 7.23, 23.05], [3.78, 7.96, 23.05], [1.6, 7.92, 44.65], [2.28, 1.29, 44.52], [0.87, 6.09, 44.64], [0.43, 3.35, 44.17], [4.39, 4.9, 43.93], [0.19, 8.61, 43.58], [2.77, 7.34, 43.19], [1.72, 2.25, 42.99], [2.86, 3.75, 42.87], [3.49, 1.31, 42.05], [4.78, 5.46, 42.15], [3.99, 8.19, 41.9], [1.45, 5.32, 40.81], [2.26, 7.93, 40.69], [0.99, 3.51, 40.52], [0.23, 0.94, 39.99], [4.25, 2.56, 39.82], [0.33, 6.22, 39.55], [2.84, 4.88, 39.22], [1.74, 8.53, 38.96], [2.72, 1.47, 38.8], [3.46, 7.57, 38.2], [4.78, 3.12, 38.09], [3.95, 5.75, 37.97], [1.44, 2.89, 36.81], [2.28, 5.5, 36.69], [0.96, 1.06, 36.58], [0.22, 7.16, 36.0], [4.25, 0.1, 35.83], [0.33, 3.76, 35.55], [2.84, 2.42, 35.23], [1.74, 6.07, 34.96], [2.72, 7.68, 34.81], [3.46, 5.12, 34.2], [4.78, 0.67, 34.1], [3.95, 3.29, 33.98], [1.44, 0.44, 32.82], [2.28, 3.05, 32.7], [0.96, 7.28, 32.59], [0.22, 4.71, 32.01], [4.25, 6.32, 31.83], [0.33, 1.31, 31.56], [2.84, 8.64, 31.24], [1.73, 3.62, 30.96], [2.73, 5.23, 30.8], [3.47, 2.67, 30.25], [4.77, 6.9, 30.11], [3.95, 0.87, 29.98], [1.49, 6.64, 28.91], [2.28, 0.73, 28.64], [0.98, 4.87, 28.74], [0.35, 2.42, 27.89], [4.22, 3.91, 27.77], [0.29, 7.5, 27.62], [2.7, 6.27, 27.23], [1.9, 1.27, 26.86], [2.94, 2.82, 26.59], [3.39, 0.1, 26.18], [4.78, 4.88, 26.25], [4.11, 6.94, 26.19]], "largest_force_eV_per_A": 0.037}, "notes_on_the_results": {"warnings": ["In the joined cell, through much of the slab of TeO₂, some distances between neighbours have changed by about 0.3 Å beyond any strain, so it may no longer have the structure that is named."]}, "run_times": ["structure search with the learned potential PET-MAD and D3 (156 atoms): 603 s on 16 vCPUs (AMD EPYC).", "r²SCAN+rVV10 potentials and edges of a bulk crystal in our DFT code, 2 runs (4 to 12 atoms): 3 to 5 s each on 16 vCPUs (AMD EPYC).", "HSE06 band edges of a bulk crystal in our DFT code, 2 runs (4 to 12 atoms): 4 to 10 s each on 16 vCPUs (AMD EPYC).", "r²SCAN+rVV10 relaxation of a slab in our DFT code, 3 runs (60 to 156 atoms): 25 to 223 s each on 16 vCPUs (AMD EPYC).", "r²SCAN+rVV10 single point of a slab in our DFT code, 3 runs (60 to 156 atoms): 41 to 124 s each on 16 vCPUs (AMD EPYC)."]}